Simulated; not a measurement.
{"formula": "Lu4Hf3O12", "space_group": "P-1", "property": "pair of antisites", "of": {"defect": "Hf and Lu on each other's sites", "charge": 0}, "method": {"name": "r²SCAN supercell, relaxed in a fixed cell", "program": "dft", "known_error": "It wasn't checked against measurement; in our tests larger cells changed it by up to 0.52 eV, and may change it by more where the two atoms aren't neighbours or leave their sites."}, "notes": ["Two nearby atoms of unlike elements, from among Hf and Lu, were exchanged in a supercell of 114 atoms that repeats every 11.5 Å, and all atoms were relaxed in the fixed cell.", "Only the neutral defect was calculated, though in a crystal with a gap a charged one may cost less.", "An element's sites are numbered in the order in which the structure lists them.", "The values leave out spin–orbit coupling.", "The remaining notes are on the crystal's structure and ground state.", "The gap in r²SCAN is typically 20 to 30% too narrow, by our tests.", "With spin–orbit coupling a gap in r²SCAN is usually too narrow, so it needn't be nearer the real one than the gap without."], "structure": {"cell": {"a": 6.237, "b": 6.259, "c": 6.438, "alpha": 99.86, "beta": 98.75, "gamma": 99.48}, "sites": [["Lu", "2i", 0.3063, 0.1349, 0.6112], ["Lu", "2i", 0.3882, 0.6986, 0.8662], ["Hf", "1a", 0, 0, 0], ["Hf", "2i", 0.1509, 0.6039, 0.3291], ["O", "2i", 0.0284, 0.6771, 0.8864], ["O", "2i", 0.0822, 0.9185, 0.3075], ["O", "2i", 0.1721, 0.4267, 0.5736], ["O", "2i", 0.3157, 0.0699, 0.941], ["O", "2i", 0.4142, 0.5812, 0.1787], ["O", "2i", 0.4149, 0.8116, 0.5681]], "relaxed_in": "r²SCAN", "starting_structure": "a guess, made by putting other elements into another crystal's structure, and relaxing or resizing it with learned potentials"}, "values": {"energy_to_exchange_two_nearby_atoms_eV": 0.23}, "ground_state": {"method": "r²SCAN", "program": "dft", "energy_above_hull_meV_per_atom": 0, "magnetic_order": "none"}, "notes_on_the_results": {"notes": ["The cheapest pair is Hf2–Lu2 (3.94 Å), whose exchange takes 0.23 eV.", "The mean distance to the atoms that were nearest to each site goes from 2.11 to 2.23 Å with Lu on Hf2's site (6 O) and from 2.28 to 2.18 Å with Hf on Lu2's site (7 O, which end at 2.08 to 2.38 Å). The only distance that shortens by 0.4 Å or more, to under 3.6 Å, is Hf–O, from 2.97 to 2.55 Å.", "The crystal's gap in r²SCAN is 5.04 eV, and the swap leaves no level deep in it, and no free electrons or holes.", "A learned potential (PET-OMat) gave DFT its first guesses, and found no other low minimum by pushing the atoms around this pair, leaving aside any in which it goes back. Also relaxed: Hf2–Lu2 (3.46 Å), 0.01 eV higher; Hf2–Lu1 (3.44 Å), 0.02 eV higher; Hf2–Lu2 (3.50 Å), 0.03 eV higher; Hf2–Lu1 (3.41 Å), 0.03 eV higher; Hf2–Lu2 (3.62 Å), 0.03 eV higher; Hf2–Lu1 (3.88 Å), 0.06 eV higher; Hf2–Lu1 (3.55 Å), 0.11 eV higher; Hf1–Lu2 (3.43 Å), 0.32 eV higher; Hf1–Lu1 (3.50 Å), 0.35 eV higher; Hf1–Lu2 (3.86 Å), 0.41 eV higher; Hf1–Lu1 (3.99 Å), 0.45 eV higher."]}, "run_times": {"this_property": ["The learned potential PET-OMat, relaxations of a supercell with an antisite pair (114 atoms, 12 defect positions): 66 s on 16 vCPUs (Intel Xeon).", "r²SCAN relaxation in a fixed cell, 13 runs (114 atoms, 4 k-points): from 26 s (4 steps) to 1.8 min (5 steps) on 16 vCPUs, summing to 15 min.", "r²SCAN single point, 32 runs (114 atoms): from 38 s to 3.4 min (both of those: 4 k-points, spin-polarised) on 16 vCPUs, summing to 59 min.", "r²SCAN single point, 2 runs (19 atoms): 17 s (24 k-points) and 60 s (72 k-points) on 4 vCPUs (Intel Xeon).", "Together these used 20 vCPU-hours.", "Its runs, timed or not, include those on the perfect crystal."]}}